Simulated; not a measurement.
{"series": "Vacancies, alone or with a guest, diffusing along the Σ13 (510)[001] symmetric tilt boundary of MgO (rock salt)", "what_changes": "the moving element or its charge", "about": "These values are gathered from the members' own records, and the series may have further members that aren't given here. A pair of members is compared in the methods that have both. The methods disagree on it if two put it in opposite orders, each by more than any stated margin, and it's otherwise too close to tell if one is within that margin. Signs are counted likewise. A percentage is null where the mean size is within the margin. Agreement between methods doesn't show that they're right.", "quantities": [{"quantity": "migration barrier in the easiest direction, in eV", "methods_and_checks": ["r²SCAN forms and saddles in the DFT code, from a learned potential's search, with the other methods as single points on those structures, scaled to their own lattices. They're at 0 K, with one defect in a small periodic cell. Each migration barrier counts from the lowest state in its own cell, so a boundary that binds the mover can have a higher one than the crystal and still carry more. A migration barrier leaves out the cost of forming the defect. A charged cell has no correction for its images. No antisites were sought. DD-PBE0 is a dielectric-dependent hybrid, whose share of exact exchange, 0.333, is one over r²SCAN's electronic permittivity of the host. This sort missed its lab check, of migration barriers in oxides. The mean error of r²SCAN was 2.69 eV for 6 measured activation energies, none in HfO₂ (75% of their size, with all of ours too low). Differences between movers in one oxide were off by 2.33 eV, or 166% of their measured size. A measured one can include the cost of forming the defect, which a migration barrier doesn't."], "members": [{"member": "the O vacancy, at charge +2", "r²SCAN": 1.47, "HSE06": 1.46, "DD-PBE0": 1.51, "PBEsol": 1.4}, {"member": "the O vacancy, at charge 0", "note": "For the O vacancy, at the boundary: the final single point at its highest point along [001] is magnetic, which lowers it by 0.12 eV in r²SCAN, and it wasn't relaxed in that state.", "r²SCAN": 3.22, "HSE06": 3.3, "DD-PBE0": 3.46, "PBEsol": 2.89}], "agreement": {"margin": 0.05, "all methods": {"on_each_member's_sign": {"agree": 2, "disagree": 0}, "on_each_pair's_order": {"agree": 1, "disagree": 0}}, "HSE06 against r²SCAN": {"on_each_member's_sign": {"agree": 2, "disagree": 0}, "on_each_pair's_order": {"agree": 1, "disagree": 0}, "mean_difference": 0.035, "mean_absolute_difference_as_percent_of_the_mean_size": 1.9, "mean_absolute_difference_in_changes_between_members_as_percent_of_their_mean_size": 5.1}, "DD-PBE0 against r²SCAN": {"on_each_member's_sign": {"agree": 2, "disagree": 0}, "on_each_pair's_order": {"agree": 1, "disagree": 0}, "mean_difference": 0.14, "mean_absolute_difference_as_percent_of_the_mean_size": 6.0, "mean_absolute_difference_in_changes_between_members_as_percent_of_their_mean_size": 11.4}, "PBEsol against r²SCAN": {"on_each_member's_sign": {"agree": 2, "disagree": 0}, "on_each_pair's_order": {"agree": 1, "disagree": 0}, "mean_difference": -0.2, "mean_absolute_difference_as_percent_of_the_mean_size": 8.5, "mean_absolute_difference_in_changes_between_members_as_percent_of_their_mean_size": 14.9}}}, {"quantity": "migration barrier in the easiest direction less the perfect crystal's, in eV", "methods_and_checks": ["r²SCAN forms and saddles in the DFT code, from a learned potential's search, with the other methods as single points on those structures, scaled to their own lattices. They're at 0 K, with one defect in a small periodic cell. Each migration barrier counts from the lowest state in its own cell, so a boundary that binds the mover can have a higher one than the crystal and still carry more. A migration barrier leaves out the cost of forming the defect. A charged cell has no correction for its images. No antisites were sought. DD-PBE0 is a dielectric-dependent hybrid, whose share of exact exchange, 0.333, is one over r²SCAN's electronic permittivity of the host. This sort missed its lab check, of migration barriers in oxides. The mean error of r²SCAN was 2.69 eV for 6 measured activation energies, none in HfO₂ (75% of their size, with all of ours too low). Differences between movers in one oxide were off by 2.33 eV, or 166% of their measured size. A measured one can include the cost of forming the defect, which a migration barrier doesn't."], "members": [{"member": "the O vacancy, at charge +2", "r²SCAN": -0.76, "HSE06": -0.7, "DD-PBE0": -0.71, "PBEsol": -0.68}, {"member": "the O vacancy, at charge 0", "note": "For the O vacancy, at the boundary: the final single point at its highest point along [001] is magnetic, which lowers it by 0.12 eV in r²SCAN, and it wasn't relaxed in that state. For the O vacancy, in the perfect crystal: the final single point at its highest point in any direction is magnetic, which lowers it by 0.16 eV in r²SCAN, and it wasn't relaxed in that state.", "r²SCAN": -1.45, "HSE06": -1.45, "DD-PBE0": -1.49, "PBEsol": -1.36}], "agreement": {"margin": 0.05, "all methods": {"on_each_member's_sign": {"agree": 2, "disagree": 0}, "on_each_pair's_order": {"agree": 1, "disagree": 0}}, "HSE06 against r²SCAN": {"on_each_member's_sign": {"agree": 2, "disagree": 0}, "on_each_pair's_order": {"agree": 1, "disagree": 0}, "mean_difference": 0.03, "mean_absolute_difference_as_percent_of_the_mean_size": 2.7, "mean_absolute_difference_in_changes_between_members_as_percent_of_their_mean_size": 8.7}, "DD-PBE0 against r²SCAN": {"on_each_member's_sign": {"agree": 2, "disagree": 0}, "on_each_pair's_order": {"agree": 1, "disagree": 0}, "mean_difference": 0.005, "mean_absolute_difference_as_percent_of_the_mean_size": 4.1, "mean_absolute_difference_in_changes_between_members_as_percent_of_their_mean_size": 13.0}, "PBEsol against r²SCAN": {"on_each_member's_sign": {"agree": 2, "disagree": 0}, "on_each_pair's_order": {"agree": 1, "disagree": 0}, "mean_difference": 0.085, "mean_absolute_difference_as_percent_of_the_mean_size": 7.7, "mean_absolute_difference_in_changes_between_members_as_percent_of_their_mean_size": 1.4}}}]}